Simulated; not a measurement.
{"formula": "Y3BiO7", "space_group": "P-1", "property": "infrared spectrum", "method": {"name": "r²SCAN, from the harmonic vibrations at Γ and the Born charges", "program": "dft", "known_error": "In our tests of r²SCAN on 200 measured infrared and Raman lines of 41 crystals, half of the frequencies were within 1.6% and nine in ten within 7%, soft ones worst, but no intensity was compared with a measurement."}, "notes": ["By symmetry, the optical modes are 30Ag, seen in Raman spectra alone; and 33Au, seen in infrared spectra alone.", "The lines are at their harmonic, transverse frequencies. Stability away from Γ wasn't calculated. Intensities are areas, averaged over directions and for a mole of the formula as it's written. A relative one has the largest as 100, and is null where symmetry forbids the line. Only the main shares of the kinetic energy are given. A line with no motion named may still stretch bonds.", "The values leave out spin–orbit coupling.", "The remaining notes are on the crystal's structure and ground state.", "The gap in r²SCAN is typically 20 to 30% too narrow, by our tests."], "caution": "The crystal's structure or ground state is in some doubt; see the notes after the results.", "values": {"infrared_active_lines": 33, "strongest_line_cm-1": 300, "its_intensity_km_per_mol": 1413, "total_intensity_km_per_mol": 8995, "highest_polar_longitudinal_frequency_cm-1": 665, "lines": [{"frequency_cm-1": 79, "symmetry": "Au", "relative_intensity": 6, "raman_active": false, "kinetic_energy": "Y 43%, Bi 34%, O 22%"}, {"frequency_cm-1": 103, "symmetry": "Au", "relative_intensity": 1, "raman_active": false, "kinetic_energy": "Y 48%, Bi 44%"}, {"frequency_cm-1": 110, "symmetry": "Ag", "relative_intensity": null, "raman_active": true, "kinetic_energy": "Y 87%"}, {"frequency_cm-1": 111, "symmetry": "Au", "relative_intensity": 2, "raman_active": false, "kinetic_energy": "Bi 46%, Y 41%"}, {"frequency_cm-1": 116, "symmetry": "Ag", "relative_intensity": null, "raman_active": true, "kinetic_energy": "Y 97%"}, {"frequency_cm-1": 125, "symmetry": "Au", "relative_intensity": 0, "raman_active": false, "kinetic_energy": "Bi 67%, O 17%, Y 16%"}, {"frequency_cm-1": 132, "symmetry": "Au", "relative_intensity": 5, "raman_active": false, "kinetic_energy": "Y 69%, Bi 22%"}, {"frequency_cm-1": 139, "symmetry": "Au", "relative_intensity": 3, "raman_active": false, "kinetic_energy": "Y 77%, O 17%"}, {"frequency_cm-1": 146, "symmetry": "Ag", "relative_intensity": null, "raman_active": true, "kinetic_energy": "Y 70%, O 30%"}, {"frequency_cm-1": 152, "symmetry": "Ag", "relative_intensity": null, "raman_active": true, "kinetic_energy": "Y 62%, O 38%"}, {"frequency_cm-1": 153, "symmetry": "Au", "relative_intensity": 4, "raman_active": false, "kinetic_energy": "Bi 52%, Y 29%, O 20%"}, {"frequency_cm-1": 160, "symmetry": "Ag", "relative_intensity": null, "raman_active": true, "kinetic_energy": "Y 73%, O 27%"}, {"frequency_cm-1": 162, "symmetry": "Au", "relative_intensity": 9, "raman_active": false, "kinetic_energy": "Y 50%, Bi 33%, O 17%"}, {"frequency_cm-1": 166, "symmetry": "Ag", "relative_intensity": null, "raman_active": true, "kinetic_energy": "Y 84%, O 16%"}, {"frequency_cm-1": 179, "symmetry": "Au", "relative_intensity": 5, "raman_active": false, "kinetic_energy": "Bi 56%, Y 29%, O 16%"}, {"frequency_cm-1": 187, "symmetry": "Ag", "relative_intensity": null, "raman_active": true, "kinetic_energy": "Y 80%, O 20%"}, {"frequency_cm-1": 189, "symmetry": "Au", "relative_intensity": 11, "raman_active": false, "kinetic_energy": "Y 71%, O 19%"}, {"frequency_cm-1": 209, "symmetry": "Ag", "relative_intensity": null, "raman_active": true, "kinetic_energy": "Y 68%, O 32%"}, {"frequency_cm-1": 221, "symmetry": "Au", "relative_intensity": 14, "raman_active": false, "kinetic_energy": "Y 59%, O 23%, Bi 18%"}, {"frequency_cm-1": 224, "symmetry": "Ag", "relative_intensity": null, "raman_active": true, "kinetic_energy": "O 50%, Y 50%"}, {"frequency_cm-1": 229, "symmetry": "Au", "relative_intensity": 37, "raman_active": false, "kinetic_energy": "Y 55%, O 36%"}, {"frequency_cm-1": 230, "symmetry": "Ag", "relative_intensity": null, "raman_active": true, "kinetic_energy": "Y 51%, O 49%"}, {"frequency_cm-1": 242, "symmetry": "Au", "relative_intensity": 21, "raman_active": false, "kinetic_energy": "O 67%, Y 28%"}, {"frequency_cm-1": 248, "symmetry": "Ag", "relative_intensity": null, "raman_active": true, "kinetic_energy": "Y 59%, O 41%"}, {"frequency_cm-1": 253, "symmetry": "Au", "relative_intensity": 15, "raman_active": false, "kinetic_energy": "O 59%, Y 33%"}, {"frequency_cm-1": 261, "symmetry": "Ag", "relative_intensity": null, "raman_active": true, "kinetic_energy": "O 67%, Y 33%"}, {"frequency_cm-1": 271, "symmetry": "Ag", "relative_intensity": null, "raman_active": true, "kinetic_energy": "O 64%, Y 36%"}, {"frequency_cm-1": 272, "symmetry": "Au", "relative_intensity": 25, "raman_active": false, "kinetic_energy": "O 71%, Y 22%"}, {"frequency_cm-1": 284, "symmetry": "Au", "relative_intensity": 13, "raman_active": false, "kinetic_energy": "O 81%"}, {"frequency_cm-1": 290, "symmetry": "Ag", "relative_intensity": null, "raman_active": true, "kinetic_energy": "O 88%"}, {"frequency_cm-1": 300, "symmetry": "Au", "relative_intensity": 100, "raman_active": false, "kinetic_energy": "O 82%"}, {"frequency_cm-1": 306, "symmetry": "Au", "relative_intensity": 27, "raman_active": false, "kinetic_energy": "O 87%"}, {"frequency_cm-1": 315, "symmetry": "Au", "relative_intensity": 37, "raman_active": false, "kinetic_energy": "O 72%, Y 15%"}, {"frequency_cm-1": 325, "symmetry": "Ag", "relative_intensity": null, "raman_active": true, "kinetic_energy": "O 92%"}, {"frequency_cm-1": 338, "symmetry": "Ag", "relative_intensity": null, "raman_active": true, "kinetic_energy": "O 96%"}, {"frequency_cm-1": 341, "symmetry": "Au", "relative_intensity": 39, "raman_active": false, "kinetic_energy": "O 80%"}, {"frequency_cm-1": 348, "symmetry": "Ag", "relative_intensity": null, "raman_active": true, "kinetic_energy": "O 97%"}, {"frequency_cm-1": 350, "symmetry": "Au", "relative_intensity": 15, "raman_active": false, "kinetic_energy": "O 92%"}, {"frequency_cm-1": 353, "symmetry": "Au", "relative_intensity": 5, "raman_active": false, "kinetic_energy": "O 95%"}, {"frequency_cm-1": 361, "symmetry": "Ag", "relative_intensity": null, "raman_active": true, "kinetic_energy": "O 97%"}, {"frequency_cm-1": 374, "symmetry": "Ag", "relative_intensity": null, "raman_active": true, "kinetic_energy": "O 94%"}, {"frequency_cm-1": 378, "symmetry": "Au", "relative_intensity": 61, "raman_active": false, "kinetic_energy": "O 91%"}, {"frequency_cm-1": 384, "symmetry": "Au", "relative_intensity": 28, "raman_active": false, "kinetic_energy": "O 89%"}, {"frequency_cm-1": 385, "symmetry": "Ag", "relative_intensity": null, "raman_active": true, "kinetic_energy": "O 97%"}, {"frequency_cm-1": 412, "symmetry": "Ag", "relative_intensity": null, "raman_active": true, "kinetic_energy": "O 97%"}, {"frequency_cm-1": 430, "symmetry": "Au", "relative_intensity": 18, "raman_active": false, "kinetic_energy": "O 95%"}, {"frequency_cm-1": 433, "symmetry": "Ag", "relative_intensity": null, "raman_active": true, "kinetic_energy": "O 99%"}, {"frequency_cm-1": 443, "symmetry": "Ag", "relative_intensity": null, "raman_active": true, "kinetic_energy": "O 97%"}, {"frequency_cm-1": 446, "symmetry": "Au", "relative_intensity": 38, "raman_active": false, "kinetic_energy": "O 94%"}, {"frequency_cm-1": 486, "symmetry": "Au", "relative_intensity": 10, "raman_active": false, "kinetic_energy": "O 92%"}, {"frequency_cm-1": 486, "symmetry": "Ag", "relative_intensity": null, "raman_active": true, "kinetic_energy": "O 98%"}, {"frequency_cm-1": 517, "symmetry": "Au", "relative_intensity": 13, "raman_active": false, "kinetic_energy": "O 95%"}, {"frequency_cm-1": 523, "symmetry": "Ag", "relative_intensity": null, "raman_active": true, "kinetic_energy": "O 99%"}, {"frequency_cm-1": 545, "symmetry": "Au", "relative_intensity": 13, "raman_active": false, "kinetic_energy": "O 98%"}, {"frequency_cm-1": 562, "symmetry": "Ag", "relative_intensity": null, "raman_active": true, "kinetic_energy": "O 99%"}, {"frequency_cm-1": 568, "symmetry": "Au", "relative_intensity": 14, "raman_active": false, "kinetic_energy": "O 96%", "motion": "stretches Bi–O"}, {"frequency_cm-1": 596, "symmetry": "Ag", "relative_intensity": null, "raman_active": true, "kinetic_energy": "O 99%", "motion": "stretches Bi–O"}, {"frequency_cm-1": 604, "symmetry": "Au", "relative_intensity": 16, "raman_active": false, "kinetic_energy": "O 95%", "motion": "stretches Bi–O"}, {"frequency_cm-1": 618, "symmetry": "Au", "relative_intensity": 18, "raman_active": false, "kinetic_energy": "O 97%", "motion": "stretches Bi–O"}, {"frequency_cm-1": 628, "symmetry": "Ag", "relative_intensity": null, "raman_active": true, "kinetic_energy": "O 100%", "motion": "stretches Bi–O"}, {"frequency_cm-1": 631, "symmetry": "Au", "relative_intensity": 10, "raman_active": false, "kinetic_energy": "O 97%", "motion": "stretches Bi–O"}, {"frequency_cm-1": 665, "symmetry": "Ag", "relative_intensity": null, "raman_active": true, "kinetic_energy": "O 99%", "motion": "stretches Bi–O"}, {"frequency_cm-1": 686, "symmetry": "Ag", "relative_intensity": null, "raman_active": true, "kinetic_energy": "O 99%", "motion": "stretches Bi–O"}]}, "structure": {"cell": {"a": 6.497, "b": 6.488, "c": 7.643, "alpha": 73.1, "beta": 89.69, "gamma": 81.3}, "sites": [["Y", "2i", 0.2651, 0.4768, 0.3869], ["Y", "2i", 0.271, 0.4629, 0.8827], ["Y", "2i", 0.462, 0.9944, 0.2516], ["Bi", "1a", 0, 0, 0], ["Bi", "1b", 0, 0, 0.5], ["O", "2i", 0.0672, 0.6517, 0.6206], ["O", "2i", 0.0741, 0.6708, 0.0366], ["O", "2i", 0.1209, 0.9013, 0.2754], ["O", "2i", 0.2964, 0.0712, 0.5145], ["O", "2i", 0.2996, 0.0759, 0.9517], ["O", "2i", 0.4436, 0.3515, 0.1671], ["O", "2i", 0.4545, 0.3624, 0.6555]], "relaxed_in": "r²SCAN", "starting_structure": "a guess, made by putting other elements into another crystal's structure, and relaxing or resizing it with learned potentials"}, "ground_state": {"method": "r²SCAN", "program": "dft", "energy_above_hull_meV_per_atom": 0, "magnetic_order": "none"}, "notes_on_the_results": {"notes": ["The Born charges, as means over directions and each element's atoms, are 3.86 for Y, 4.74 for Bi and −2.33 for O.", "The remaining notes are on the crystal's structure and ground state.", "Learned potentials relaxed some other structures of this formula and put them higher, and DFT didn't calculate them, so one may still be lower."]}, "run_times": {"this_property": ["r²SCAN DFPT Γ-point phonons, permittivity and Born charges with their ground state (22 atoms, 60 k-points, further k-points of its own for the field's response): 93 s on 16 vCPUs (AMD EPYC)."]}}